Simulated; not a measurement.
{"series": "incorporation of an adatom, as the face changes (dopant: Zn; its sublattice: cation sites; crystal: GaN; cover: none)", "what_changes": "the face", "about": "These values are gathered from the members' own records, and the series may have further members that aren't given here. A pair of members is compared in the methods that have both. The methods disagree on it if two put it in opposite orders, each by more than any stated margin, and it's otherwise too close to tell if one is within that margin. Signs are counted likewise. A percentage is null where the mean size is within the margin. Agreement between methods doesn't show that they're right.", "quantities": [{"quantity": "the incorporation energy, in eV", "methods_and_checks": ["Plane-wave PAW DFT on slabs in the DFT code, with no zero-point terms. A learned potential proposed the structures, r²SCAN+rVV10 converged them, and any other method is a single point on those. This sort of energy hasn't been checked against measurements. RPBE has no dispersion term, so can put a state that dispersion binds, as it does a large adsorbed molecule, far too high. The methods' agreement is therefore also counted without it."], "members": [{"member": "(10-10)", "r²SCAN+rVV10": -0.11, "HSE06-D3(BJ)": -0.21, "rev-vdW-DF2": -0.17, "RPBE": -0.15, "ωB97M-V": -0.31}, {"member": "(11-20)", "r²SCAN+rVV10": 0.3, "HSE06-D3(BJ)": 0.34, "rev-vdW-DF2": 0.25, "RPBE": 0.28, "ωB97M-V": 0.25}], "agreement": {"margin": 0.03, "all methods but RPBE": {"on_each_member's_sign": {"agree": 2, "disagree": 0}, "on_each_pair's_order": {"agree": 1, "disagree": 0}}, "all methods": {"on_each_member's_sign": {"agree": 2, "disagree": 0}, "on_each_pair's_order": {"agree": 1, "disagree": 0}}, "HSE06-D3(BJ) against r²SCAN+rVV10": {"on_each_member's_sign": {"agree": 2, "disagree": 0}, "on_each_pair's_order": {"agree": 1, "disagree": 0}, "mean_difference": -0.03, "mean_absolute_difference_as_percent_of_the_mean_size": 34.1, "mean_absolute_difference_in_changes_between_members_as_percent_of_their_mean_size": 34.1}, "rev-vdW-DF2 against r²SCAN+rVV10": {"on_each_member's_sign": {"agree": 2, "disagree": 0}, "on_each_pair's_order": {"agree": 1, "disagree": 0}, "mean_difference": -0.055, "mean_absolute_difference_as_percent_of_the_mean_size": 26.8, "mean_absolute_difference_in_changes_between_members_as_percent_of_their_mean_size": 2.4}, "ωB97M-V against r²SCAN+rVV10": {"on_each_member's_sign": {"agree": 2, "disagree": 0}, "on_each_pair's_order": {"agree": 1, "disagree": 0}, "mean_difference": -0.125, "mean_absolute_difference_as_percent_of_the_mean_size": 61.0, "mean_absolute_difference_in_changes_between_members_as_percent_of_their_mean_size": 36.6}, "RPBE against r²SCAN+rVV10": {"on_each_member's_sign": {"agree": 2, "disagree": 0}, "on_each_pair's_order": {"agree": 1, "disagree": 0}, "mean_difference": -0.03, "mean_absolute_difference_as_percent_of_the_mean_size": 14.6, "mean_absolute_difference_in_changes_between_members_as_percent_of_their_mean_size": 4.9}}}]}